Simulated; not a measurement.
{"property": "nucleation of a metal on a surface: a small cluster, flat against heaped", "metal": "Rh", "atoms": 5, "substrate": "Ag(111)", "series": ["Rh clusters on Ag(111), by the number of atoms", "Clusters of 5 atoms on Ag(111), by the metal", "Clusters of 5 Rh atoms, by the substrate"], "slab": "The slab was cut from the bulk crystal, and its lowest 32 atoms are held. Its cell has 64 atoms.", "method": "Plane-wave PAW DFT, with a dipole correction, a 3×3 k-mesh and 0.15 eV of Gaussian smearing, from which the energies are extrapolated to none. r²SCAN+rVV10 (cutoff 450 eV) chose the structures. RPBE (420 eV) and PBEsol (420 eV) relaxed those again wherever they give a value, with no wider search. Each of these has its own lattice constant. In the DFT code each final energy had a search for lower electronic states with collinear spins, which doesn't try every magnetic order. There is no spin–orbit, zero-point or thermal term, and no vibrations were calculated. The free atom is in each method's lowest state, which needn't be the real atom's.", "search": "The learned potentials PET-MAD-S v1.6.0 and PET-OMat-S v1.0.0 (with D3) relaxed 200 random, grown and altered starts, and any that split or came within 4.3 Å of its periodic image was dropped. r²SCAN+rVV10 at 450 eV on a 2×2 k-mesh shifted off Γ began to relax 15 of their low structures, and went on with 7, of which 2 had the full settings. A potential also chose some of the relaxations' steps, but every structure here ends on DFT's own forces (at most 0.06 eV/Å, or 0.08 in the other relaxed methods).", "definitions": "A cluster is heaped if an atom sits on top of others, or stands over 1.2 Å above one and clearly further from the slab, so an upright one counts. Any other is called flat, and can be tilted, puckered or even three-dimensional. Either may be a saddle. One under which a bond of the slab has parted counts apart, as reacted. Reactions, alloying and defects weren't searched for. But for their difference, the energies are of the lower of flat and heaped, and a positive binding is a gain.", "known_errors": "This method missed our own marks against measurements. In r²SCAN+rVV10, dimers' binding on metals had a median error of 47% (0.09 eV; always guessing the measured median gives 34%), too strong in 6 of 14, with the right sign in 10 of 11 changes over 0.1 eV. Lone atoms' binding, nearly all on metals, had a median error of 26% (0.53 eV; always guessing the measured median gives 15%), too strong in 21 of 26, with the right sign in 48 of 62 changes over 0.1 eV. Whether the flat cluster of six is the lower gave the observed wetting in 50 of 59 pairs, and wrongly said 'wets' in 9 and 'does not wet' in 0, while guessing that metals alone are wetted gets 50. No nitride, silica or passivated face was among these. A search of twice the effort from another seed, on 25 random pairs of this sort, ended over 0.1 eV lower for 8 of 129 structures and as much higher for 1 (by at most 1.2 eV, or 11% of that one's binding against free atoms). It found 6 forms that the first hadn't, and missed 3. With a denser mesh (and a metal one layer thicker) or a wider sheet, the binding per atom of 12 clusters of four against free atoms moved by at most 0.09 eV (2%). Heaped less flat moved by at most 0.11 eV (10% of its mean size), but for one case whose new search missed the lowest heap, by 2.0 eV.", "energies_eV": {"heaped less flat, for the whole cluster (positive if flat is lower)": {"r²SCAN+rVV10": 0.24, "RPBE": 0.1, "PBEsol": 0.28}, "binding per atom, against lone adatoms": {"r²SCAN+rVV10": 1.28, "RPBE": 1.2, "PBEsol": 1.41}, "binding of the last atom, against a lone adatom": {"r²SCAN+rVV10": 1.66, "RPBE": 1.52, "PBEsol": 1.79}, "energy per atom over the bulk metal": {"r²SCAN+rVV10": 1.73, "RPBE": 1.53, "PBEsol": 1.86}, "binding per atom, against free atoms": {"r²SCAN+rVV10": 4.06, "RPBE": 3.45, "PBEsol": 4.81}, "binding against two clusters, of 3 and 2 atoms": {"r²SCAN+rVV10": 2.07, "RPBE": 1.89, "PBEsol": 2.29}}, "agreement_on_the_sign": {"heaped less flat, for the whole cluster (positive if flat is lower)": "all 3 methods agree", "binding per atom, against lone adatoms": "all 3 methods agree"}, "structures_in_r²SCAN+rVV10": {"surface_cell_ang": [[11.53, 0.0], [5.77, 9.99]], "flat": {"shape": "planar", "raised_atoms": 0, "distances_between_neighbours_ang": [2.39, 2.4, 2.43, 2.46, 2.47, 2.5], "each_atom's_nearest_in_the_slab_ang": ["Ag 2.67, Ag 2.78, Ag 2.95", "Ag 2.68, Ag 2.73, Ag 2.96", "Ag 2.67, Ag 2.78, Ag 2.92", "Ag 2.68, Ag 2.73, Ag 2.96", "Ag 2.63, Ag 2.77"], "heights_over_the_clean_slab's_highest_atom_but_H_ang": [2.14, 2.12, 2.13, 2.13, 2.11], "largest_move_of_a_slab_atom_but_H_ang": 0.29, "bader_charge_e": -0.3, "atoms'_Hirshfeld_moments_muB": [1.0, 0.9, 1.0, 0.9, 0.8], "moment_of_the_cell_muB": 4.6, "work_function_eV": 4.53, "binding_within_the_cluster_lifted_off_and_frozen_eV": 11.63, "binding_of_that_frozen_cluster_to_the_slab_eV": 8.65, "distance_to_its_periodic_image_ang": 7.1, "atoms_from_its_middle_ang": ["Rh -0.11 -2.22 0.01", "Rh -1.34 -0.17 -0.01", "Rh 1.99 -1.00 0.00", "Rh 0.81 1.09 0.01", "Rh -1.34 2.30 -0.02"], "nearest_slab_atoms_ang": ["Ag -2.06 3.59 -2.19", "Ag 0.85 -1.49 -2.36", "Ag 2.43 0.96 -2.12", "Ag -2.05 -1.63 -2.14", "Ag -0.57 1.01 -2.35", "Ag 3.80 -1.52 -2.04", "Ag -0.59 -4.05 -2.03", "Ag 0.82 3.40 -1.84", "Ag -3.35 0.98 -1.86"]}, "heaped": {"shape": "three-dimensional", "raised_atoms": 1, "distances_between_neighbours_ang": [2.48, 2.49, 2.49, 2.49, 2.54, 2.54, 2.54, 2.54], "each_atom's_nearest_in_the_slab_ang": ["Ag 2.67, Ag 2.76, Ag 2.87", "Ag 2.67, Ag 2.78, Ag 2.88", "Ag 2.67, Ag 2.77, Ag 2.89", "Ag 4.44", "Ag 2.67, Ag 2.76, Ag 2.88"], "heights_over_the_clean_slab's_highest_atom_but_H_ang": [2.1, 2.11, 2.11, 3.94, 2.1], "largest_move_of_a_slab_atom_but_H_ang": 0.24, "bader_charge_e": -0.09, "atoms'_Hirshfeld_moments_muB": [1.3, 1.3, 1.3, 1.4, 1.3], "moment_of_the_cell_muB": 6.6, "work_function_eV": 4.33, "binding_within_the_cluster_lifted_off_and_frozen_eV": 12.87, "binding_of_that_frozen_cluster_to_the_slab_eV": 7.18, "distance_to_its_periodic_image_ang": 8.2, "atoms_from_its_middle_ang": ["Rh -1.70 -0.46 -0.37", "Rh 0.46 -1.70 -0.36", "Rh 1.70 0.45 -0.36", "Rh -0.01 0.01 1.47", "Rh -0.45 1.70 -0.37"], "nearest_slab_atoms_ang": ["Ag 0.76 1.28 -2.71", "Ag -0.73 -1.29 -2.71", "Ag -2.20 1.27 -2.47", "Ag 2.22 -1.28 -2.46", "Ag -3.60 -1.25 -2.38", "Ag -0.72 3.74 -2.38", "Ag 0.74 -3.75 -2.37", "Ag 3.62 1.23 -2.37"]}}, "lone_adatom": {"binding_against_the_free_atom_eV": {"r²SCAN+rVV10": 2.78, "RPBE": 2.25, "PBEsol": 3.4}, "in_r²SCAN+rVV10": {"each_atom's_nearest_in_the_slab_ang": ["Ag 2.63, Ag 2.64, Ag 2.64"], "heights_over_the_clean_slab's_highest_atom_but_H_ang": [1.96], "largest_move_of_a_slab_atom_but_H_ang": 0.08, "bader_charge_e": -0.04, "atoms'_Hirshfeld_moments_muB": [1.3], "moment_of_the_cell_muB": 1.3, "work_function_eV": 4.35}}, "free_atom's_unpaired_electrons": {"r²SCAN+rVV10": 3.0, "RPBE": 3.0, "PBEsol": 3.0}, "bulk_metal_cohesive_energy_eV": {"r²SCAN+rVV10": 5.79, "RPBE": 4.99, "PBEsol": 6.68}, "clean_slab_in_r²SCAN+rVV10": {"work_function_eV": 4.53}, "other_runs": "Those of the lone adatom, the clean slab and the other references are in this pair's record of two atoms, and each smaller cluster's in its own.", "run_times": ["search for a cluster's structures on the learned potential PET-MAD-S v1.6.0 (69 atoms): 467 s on 8 vCPUs (AMD EPYC).", "search for a cluster's structures on the learned potential PET-OMat-S v1.0.0 (69 atoms): 315 s on 8 vCPUs (AMD EPYC).", "r²SCAN+rVV10 points of a first look at a cluster (first steps chosen on PET-MAD-S v1.6.0, corrected to them), in the DFT code, 9 runs (69 atoms): 178 to 544 s each on 8 vCPUs (AMD EPYC, Intel Xeon).", "r²SCAN+rVV10 points of a first look at a cluster (first steps chosen on PET-OMat-S v1.0.0, corrected to them), in the DFT code, 6 runs (69 atoms): 175 to 430 s each on 8 vCPUs (AMD EPYC, Intel Xeon).", "r²SCAN+rVV10 points that relax a cluster (first steps chosen on PET-MAD-S v1.6.0, corrected to them), in the DFT code, 2 runs (69 atoms): 646 to 1,503 s each on 8 vCPUs (Intel Xeon).", "r²SCAN+rVV10 points that relax a cluster, with the search for lower states (first steps chosen on PET-OMat-S v1.0.0, corrected to them), in the DFT code (69 atoms): 1,342 s on 16 vCPUs (AMD EPYC).", "r²SCAN+rVV10 points that relax a cluster, with the search for lower states (first steps chosen on PET-MAD-S v1.6.0, corrected to them), in the DFT code (69 atoms): 703 s on 16 vCPUs (AMD EPYC).", "RPBE points that relax a cluster, with the search for lower states (first steps chosen on PET-OMat-S v1.0.0, corrected to them), in the DFT code (69 atoms): 2,912 s on 16 vCPUs (Intel Xeon).", "PBEsol points that relax a cluster, with the search for lower states (first steps chosen on PET-OMat-S v1.0.0, corrected to them), in the DFT code (69 atoms): 794 s on 16 vCPUs (AMD EPYC).", "r²SCAN+rVV10 single points of a cluster lifted off its slab, with the search for lower states, in the DFT code, 2 runs (5 atoms): 183 to 312 s each on 8 vCPUs (AMD EPYC).", "RPBE points that relax a cluster, with the search for lower states (first steps chosen on PET-MAD-S v1.6.0, corrected to them), in the DFT code (69 atoms): 774 s on 16 vCPUs (AMD EPYC).", "PBEsol points that relax a cluster, with the search for lower states (first steps chosen on PET-MAD-S v1.6.0, corrected to them), in the DFT code (69 atoms): 745 s on 16 vCPUs (AMD EPYC)."]}